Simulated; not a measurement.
{"formula": "SrZrPd6", "space_group": "P4/mmm", "property": "plasma frequency and Fermi velocity", "method": {"name": "r²SCAN", "program": "The DFT code and BoltzTraP2 26.3.1", "known_error": "In our tests on 28 metals, its plasma frequencies missed the measured ones by 13% in the median and were mostly too high, most of all in the magnets Fe and FeSn, at 1.7 and 2.6 times the measured."}, "notes": ["BoltzTraP2 interpolated the bands from 147 irreducible k-points. The sums over the Fermi surface are at 300 K, without spin–orbit coupling. The plasma frequency is Drude's, unscreened. All electrons are taken to have one mean free path λ, which isn't calculated. Correlations that make electrons heavier are left out."], "structure": {"cell": {"a": 4.1, "c": 8.222}, "sites": [["Sr", "1a", 0, 0, 0], ["Zr", "1b", 0, 0, 0.5], ["Pd", "1c", 0.5, 0.5, 0], ["Pd", "1d", 0.5, 0.5, 0.5], ["Pd", "4i", 0, 0.5, 0.2709]], "relaxed_in": "r²SCAN", "starting_structure": "a guess, made by putting other elements into a known structure and scaling its cell"}, "values": {"plasma_frequency_eV": 3.64, "rms_fermi_velocity_1e5_m_per_s": 5.66, "resistivity_times_mean_free_path_1e-16_ohm_m2": 22.5, "lowest_plasma_frequency_eV": 3.48, "highest_plasma_frequency_eV": 3.94, "resistivity_times_mean_free_path_along_best_axis_1e-16_ohm_m2": 22.2, "resistivity_times_mean_free_path_along_worst_axis_1e-16_ohm_m2": 23.2}, "ground_state": {"method": "r²SCAN", "program": "dft", "energy_above_hull_meV_per_atom": 55, "magnetic_order": "none"}, "notes_on_the_results": {"notes": ["The plasma frequency is 3.48 eV in the ab plane and 3.94 along c, with a root mean square of 3.64. On their own k-mesh, these sums have 0.27 states per eV and atom at the Fermi level.", "The resistivity times λ is 22.2 × 10⁻¹⁶ Ω m² in the ab plane and 23.2 along c, with a harmonic mean of 22.5."]}, "run_times": {"this_property": ["r²SCAN single point with band energies, 2 runs (8 atoms, 300 k-points): 12 s (bands at 65 k-points) and 14 s (bands at 147 k-points) on 4 vCPUs (AMD EPYC).", "r²SCAN single point with band energies (8 atoms, 300 k-points, bands at 320 k-points): 14 s on 16 vCPUs (AMD EPYC).", "BoltzTraP2, band interpolation and Boltzmann transport, 2 runs (8 atoms, 5 bands): 8 s (147 irreducible k-points) and 9 s (65 irreducible k-points) on 4 vCPUs (AMD EPYC).", "Together these used 6.6 vCPU-minutes."]}}